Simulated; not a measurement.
{"reaction": "Ir(C2H4)Cp + HCl → IrH(C2H4)CpCl", "what": "Oxidative addition in the gas: the metal inserts into the Cl–H bond of HCl.", "abbreviations": {"Cp": "cyclopentadienyl, C5H5"}, "about": "One reaction of two uncharged molecules in the gas. The first is a precursor for atomic layer or chemical vapour deposition, a fragment of one or the product of its earlier exchanges, and the other a co-reactant, etchant, by-product or radical that it may meet. Such reactions run where doses overlap, and are only analogues of those on a surface. The reaction was listed by rule, so the same pair may react faster in another way, and its molecules may never have been made. Each is taken as a monomer, though some, such as BH3 and many of Al's, dimerise. Formulas show which atoms are joined, and no multiple bonds.", "method": {"program": "PySCF 2.15.1, in Gaussian basis sets with density fitting. Elements beyond Kr have scalar-relativistic core potentials, and lighter ones no relativity.", "search": "The learned potential OrbMol-v2 searched each molecule's shapes, conformers and spins. It sought the path from random guesses with the bonds half made, and by drawing the free molecules together, and followed each saddle down on both sides. Isomers of one complex are taken to interconvert freely.", "structures": "The lowest few forms of each molecule and the lowest path's saddles were relaxed in ωB97X-D3(BJ), in def2-TZVP with def2-SVP on C and H. So were that path's intermediates, and the reactants' complex and the deepest one where the potential binds them by over 34 kJ/mol, in one whole spin. That functional also gave the harmonic vibrations (by finite differences), the dipoles, the Mayer bond orders and the Hirshfeld charges, whose free atoms are spherical, spin-restricted Hartree–Fock ones.", "energies": "Single points on those structures in def2-TZVPD, with no counterpoise correction. ωB97M-V is the main method, and each molecule has the spin that is lowest in it. Open shells are unrestricted, and so is a singlet saddle, pair's complex or molecule with a partly filled d shell, where ωB97X-D3(BJ) finds that lower. Those states were tested for stability only in that functional, from which the others start. The d⁰ molecules of Cr, Ru and Os were tested too, unless a doubt says otherwise, but are taken as open shells only where all four functionals prefer that by 8 kJ/mol or more, since exact exchange favours it. Other singlet molecules are restricted and untested. r²SCAN has no exact exchange, and usually puts barriers too low. Spin–orbit coupling is left out, but for the levels of free O, OH and halogen atoms, which are from separate first-order PBE0 runs in our DFT code.", "CCSD(T)": "On restricted Hartree–Fock orbitals with a frozen core, in def2-TZVPP, plus MP2's change on going to def2-QZVPP. It isn't extrapolated to a complete basis. Transition metals' outer s and p shells, and the d shells of Ga to Br and In to I, are correlated in these valence bases with no counterpoise correction, which overbinds their saddles and complexes (by up to 26 kJ/mol, or 39%, in a few tests in MP2).", "thermal_terms": "Ideal gases at 1 bar, of rigid rotors with unscaled harmonic vibrations, each in one conformer. The entropy of modes under about 100 cm⁻¹ is damped by Grimme's formula. All the methods share these terms.", "rates": "Transition-state theory from the free reactants over each saddle, with Eckart's tunnelling. That is in series with their meeting, as hard spheres 5 Å across, and with the products' parting, by detailed balance with such a meeting (or for a single product, with its falling apart at kT/h). They're forward rates, in the limit of high pressure, with any complex in a steady state. An error of 10 kJ/mol changes one eightfold at 300 °C. The shared entropies' error can be tenfold too, and isn't in the spread."}, "known_errors": ["Against measurements on small molecules, ωB97M-V missed three of our five marks. Its reaction enthalpies are off by 7 kJ/mol on average (8%) in 27 cases with no transition metal, which passed, and by 20 (24%) in 14 with one, which missed. Its 16 rates of abstraction are off threefold on average, which passed. Its 12 other rates are off twentyfold, and their changes between like cases by 106%, which missed. The worst are its only two of transition metals: Ti(NMe2)4 with NH3 is ten million times too slow, for no known reason, and Fe(CO)4 with H2, which changes spin, 20,000 times too fast. Its 20 activation energies are off by 7 kJ/mol (42%), which missed. In that order CCSD(T), which lacks that Ti case, is off by 6%, 16%, elevenfold, eightfold and 21%. Four more cases have no calculated rate. Nearly all the rates are of silanes and germanes, and none is of Mo, W, Ru, Rh or Ir, nor of an exchange between centres, a silylation, an addition to an oxo or a transfer of O.", "In 47 random cases with a rate, most of them small, a separate search from other random starts gave one over ten times higher in 1 (2%), by 300,000 times, and over ten times lower in 2.", "DFT refines only the potential's lowest saddle for a stage, unless that fails. "], "molecules": {"Ir(C2H4)Cp": {"spin": "singlet", "charges_e": ["Ir +0.16"], "dipole_D": 1.53, "symmetry_number": 1}, "HCl": {"spin": "singlet", "reacting_bonds": ["Cl–H 1.28 Å, order 0.99"], "charges_e": ["Cl -0.13"], "dipole_D": 1.26, "symmetry_number": 1}, "IrH(C2H4)CpCl": {"spin": "singlet", "reacting_bonds": ["Ir–Cl 2.35 Å, order 0.80", "Ir–H 1.57 Å, order 0.84"], "charges_e": ["Ir +0.20"], "dipole_D": 5.58, "symmetry_number": 1}}, "the_parted_bond_in_the_product": "Cl–H 2.60 Å, order 0.00", "reaction_enthalpy_at_298_K_kJ_mol": {"ωB97M-V": -189.1, "PW6B95-D3(BJ)": -179.8, "PBE0-D3(BJ)": -187.5, "r²SCAN-D4": -196.0, "CCSD(T)": -188.1, "range": "16.2 kJ/mol, 9% of their mean size", "signs": "agree"}, "of_which_zero_point_kJ_mol": 16.4, "reaction_entropy_at_298_K_J_mol_K": -150.2, "ωB97M-V_reaction_free_energy_at_1_bar_kJ_mol": {"100 °C": -132.9, "200 °C": -117.8, "300 °C": -102.6, "400 °C": -87.5}, "paths": [{"whole_spin": "singlet", "tries": 88, "path": "The lowest found. A lower one may exist.", "stages": [{"no_barrier": "On the potential the free reactants can fall together into the product with no barrier. ωB97X-D3(BJ) single points at 25 places on that approach, from +5 to -208 kJ/mol over those molecules in their lowest spins, show none over 4 kJ/mol, though one between two of them wouldn't show, and that functional and basis tend to bind more than ωB97M-V does."}], "lowest_complexes_found": [{"what": "the reactants' complex", "enthalpy_over_the_free_reactants_at_298_K_kJ_mol": {"ωB97M-V": -51.6, "PW6B95-D3(BJ)": -44.4, "PBE0-D3(BJ)": -50.3, "r²SCAN-D4": -48.8, "range": "7.2 kJ/mol, 15% of their mean size", "signs": "agree"}, "entropy_at_298_K_J_mol_K": -137.7, "parting": ["Cl–H 1.29 Å, order 0.93"], "forming": ["Ir–Cl 2.41 Å, order 0.44", "Ir–H 3.02 Å, order 0.00"], "charge_on_the_first_reactants_atoms_e": -0.21}]}], "rates": {"no_saddle": "The methods enter only by the reaction's free energy, so their agreement says nothing of the rate's error.", "°C": [100, 200, 300, 400], "log10_rate_constant_cm3_per_molecule_and_s": {"hard spheres": [-9.4, -9.4, -9.3, -9.3]}, "ωB97M-V_log10_chance_per_collision": [0.0, 0.0, 0.0, 0.0], "ωB97M-V_limited_at_300_°C_by": "the reactants' meeting, so this is only a ceiling, and the need to line up can make the real rate far lower"}, "doubts": ["A single product has to lose its energy in collisions, so at a reactor's low pressure the rate can be far lower, or the product may fall apart in another way."], "run_times": ["search over shapes, conformers and spins, with the learned potential OrbMol-v2, 3 runs (2 to 19 atoms): 10 to 107 s each on 4 vCPUs (AMD EPYC, Intel Xeon).", "ωB97X-D3(BJ) relaxations and vibrations, and single points in four functionals, in PySCF, 2 runs (17 to 19 atoms): 1,036 to 2,543 s each on 8 vCPUs (AMD EPYC).", "ωB97X-D3(BJ) relaxations and vibrations, and single points in four functionals, in PySCF (2 atoms): 8 s on 4 vCPUs (AMD EPYC).", "search for a reaction's path, with the learned potential OrbMol-v2 (19 atoms): 219 s on 16 vCPUs (Intel Xeon).", "ωB97X-D3(BJ) single points along a path, in PySCF (19 atoms): 827 s on 8 vCPUs (AMD EPYC).", "ωB97X-D3(BJ) relaxation of a complex, its vibrations, and single points in four functionals, in PySCF (19 atoms): 1,977 s on 8 vCPUs (AMD EPYC).", "CCSD(T) in a triple-zeta basis, and MP2 in that and a quadruple-zeta one, in PySCF, 2 runs (17 to 19 atoms): 3,228 to 4,356 s each on 32 vCPUs (AMD EPYC).", "CCSD(T) in a triple-zeta basis, and MP2 in that and a quadruple-zeta one, in PySCF (2 atoms): 4 s on 4 vCPUs (AMD EPYC)."]}